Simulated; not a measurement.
{"reaction": "TiBr4 + Al(N(CH3)2)3 → Ti(N(CH3)2)Br3 + Al(N(CH3)2)2Br", "what": "Exchange of ligands in the gas: Br on Ti changes places with N(CH3)2 on the Al of Al(N(CH3)2)3.", "about": "One reaction of two uncharged molecules in the gas. The first is a precursor for atomic layer or chemical vapour deposition, a fragment of one or the product of its earlier exchanges, and the other a co-reactant, etchant, by-product or radical that it may meet. Such reactions run where doses overlap, and are only analogues of those on a surface. The reaction was listed by rule, so the same pair may react faster in another way, and its molecules may never have been made. Each is taken as a monomer, though some, such as BH3 and many of Al's, dimerise. Formulas show which atoms are joined, and no multiple bonds.", "method": {"program": "PySCF 2.15.1, in Gaussian basis sets with density fitting. Elements beyond Kr have scalar-relativistic core potentials, and lighter ones no relativity.", "search": "The learned potential OrbMol-v2 searched each molecule's shapes, conformers and spins. It sought the path from random guesses with the bonds half made, and by drawing the free molecules together, and followed each saddle down on both sides. Isomers of one complex are taken to interconvert freely.", "structures": "The lowest few forms of each molecule and the lowest path's saddles were relaxed in ωB97X-D3(BJ), in def2-TZVP with def2-SVP on C and H. So were that path's intermediates, and the reactants' complex and the deepest one where the potential binds them by over 34 kJ/mol, in one whole spin. That functional also gave the harmonic vibrations (by finite differences), the dipoles, the Mayer bond orders and the Hirshfeld charges, whose free atoms are spherical, spin-restricted Hartree–Fock ones.", "energies": "Single points on those structures in def2-TZVPD, with no counterpoise correction. ωB97M-V is the main method, and each molecule has the spin that is lowest in it. Open shells are unrestricted, and so is a singlet saddle, pair's complex or molecule with a partly filled d shell, where ωB97X-D3(BJ) finds that lower. Those states were tested for stability only in that functional, from which the others start. The d⁰ molecules of Cr, Ru and Os were tested too, unless a doubt says otherwise, but are taken as open shells only where all four functionals prefer that by 8 kJ/mol or more, since exact exchange favours it. Other singlet molecules are restricted and untested. r²SCAN has no exact exchange, and usually puts barriers too low. Spin–orbit coupling is left out, but for the levels of free O, OH and halogen atoms, which are from separate first-order PBE0 runs in our DFT code.", "thermal_terms": "Ideal gases at 1 bar, of rigid rotors with unscaled harmonic vibrations, each in one conformer. The entropy of modes under about 100 cm⁻¹ is damped by Grimme's formula. All the methods share these terms.", "rates": "Transition-state theory from the free reactants over each saddle, with Eckart's tunnelling. That is in series with their meeting, as hard spheres 5 Å across, and with the products' parting, by detailed balance with such a meeting (or for a single product, with its falling apart at kT/h). They're forward rates, in the limit of high pressure, with any complex in a steady state. An error of 10 kJ/mol changes one eightfold at 300 °C. The shared entropies' error can be tenfold too, and isn't in the spread."}, "known_errors": ["Against measurements on small molecules, ωB97M-V missed three of our five marks. Its reaction enthalpies are off by 7 kJ/mol on average (8%) in 27 cases with no transition metal, which passed, and by 20 (24%) in 14 with one, which missed. Its 16 rates of abstraction are off threefold on average, which passed. Its 12 other rates are off twentyfold, and their changes between like cases by 106%, which missed. The worst are its only two of transition metals: Ti(NMe2)4 with NH3 is ten million times too slow, for no known reason, and Fe(CO)4 with H2, which changes spin, 20,000 times too fast. Its 20 activation energies are off by 7 kJ/mol (42%), which missed. In that order CCSD(T), which lacks that Ti case, is off by 6%, 16%, elevenfold, eightfold and 21%. Four more cases have no calculated rate. Nearly all the rates are of silanes and germanes, and none is of Mo, W, Ru, Rh or Ir, nor of an exchange between centres, a silylation, an addition to an oxo or a transfer of O.", "In 47 random cases with a rate, most of them small, a separate search from other random starts gave one over ten times higher in 1 (2%), by 300,000 times, and over ten times lower in 2.", "DFT refines only the potential's lowest saddle for a stage, unless that fails. "], "molecules": {"TiBr4": {"spin": "singlet", "reacting_bonds": ["Ti–Br 2.30 Å, order 1.24"], "dipole_D": 0.0, "symmetry_number": 12}, "Al(N(CH3)2)3": {"spin": "singlet", "reacting_bonds": ["Al–N 1.78 Å, order 1.11"], "charges_e": ["Al +0.58"], "dipole_D": 0.0, "symmetry_number": 6}, "Ti(N(CH3)2)Br3": {"spin": "singlet", "reacting_bonds": ["Ti–N 1.81 Å, order 1.26"], "dipole_D": 4.4, "symmetry_number": 1}, "Al(N(CH3)2)2Br": {"spin": "singlet", "reacting_bonds": ["Al–Br 2.26 Å, order 1.12"], "charges_e": ["Al +0.54"], "dipole_D": 2.36, "symmetry_number": 2}}, "reaction_enthalpy_at_298_K_kJ_mol": {"ωB97M-V": -58.4, "PW6B95-D3(BJ)": -50.8, "PBE0-D3(BJ)": -55.8, "r²SCAN-D4": -49.1, "range": "9.3 kJ/mol, 17% of their mean size", "signs": "agree"}, "of_which_zero_point_kJ_mol": 0.7, "reaction_entropy_at_298_K_J_mol_K": 37.6, "ωB97M-V_reaction_free_energy_at_1_bar_kJ_mol": {"100 °C": -72.4, "200 °C": -76.1, "300 °C": -79.7, "400 °C": -83.4}, "paths": [{"whole_spin": "singlet", "tries": 100, "path": "The lowest found. A lower one may exist.", "stages": [{"no_barrier": "On the potential the free reactants can fall together into an intermediate with both the old and the new bonds with no barrier. ωB97X-D3(BJ) single points at 23 places on that approach, from +4 to -156 kJ/mol over those molecules in their lowest spins, show none over 4 kJ/mol, though one between two of them wouldn't show, and that functional and basis tend to bind more than ωB97M-V does."}, {"no_barrier": "On the potential the free products can fall together into an intermediate with both the old and the new bonds with no barrier. ωB97X-D3(BJ) single points at 20 places on that approach, from +4 to -99 kJ/mol over those molecules in their lowest spins, show none over 4 kJ/mol, though one between two of them wouldn't show, and that functional and basis tend to bind more than ωB97M-V does."}], "lowest_complexes_found": [{"what": "the products' complex", "enthalpy_over_the_free_reactants_at_298_K_kJ_mol": {"ωB97M-V": -182.7, "PW6B95-D3(BJ)": -181.5, "PBE0-D3(BJ)": -180.9, "r²SCAN-D4": -162.4, "range": "20.3 kJ/mol, 11% of their mean size", "signs": "agree"}, "entropy_at_298_K_J_mol_K": -209.2, "parting": ["Ti–Br 4.13 Å, order 0.00", "Al–N 1.93 Å, order 0.61"], "forming": ["Ti–N 2.11 Å, order 0.68", "Al–Br 2.29 Å, order 1.11"], "other_bonds_between_the_two": ["Ti–N 2.12 Å, order 0.68"], "charge_on_the_first_reactants_atoms_e": -0.2}, {"what": "an intermediate with both the old and the new bonds", "enthalpy_over_the_free_reactants_at_298_K_kJ_mol": {"ωB97M-V": -117.3, "PW6B95-D3(BJ)": -122.4, "PBE0-D3(BJ)": -119.1, "r²SCAN-D4": -104.3, "range": "18.1 kJ/mol, 16% of their mean size", "signs": "agree"}, "entropy_at_298_K_J_mol_K": -186.2, "parting": ["Ti–Br 2.68 Å, order 0.60", "Al–N 1.99 Å, order 0.53"], "forming": ["Ti–N 2.01 Å, order 0.79", "Al–Br 2.38 Å, order 0.68"], "charge_on_the_first_reactants_atoms_e": -0.06}]}], "rates": {"no_saddle": "The methods enter only by the reaction's free energy, so their agreement says nothing of the rate's error.", "°C": [100, 200, 300, 400], "log10_rate_constant_cm3_per_molecule_and_s": {"hard spheres": [-9.7, -9.6, -9.6, -9.6]}, "ωB97M-V_log10_chance_per_collision": [0.0, 0.0, 0.0, 0.0], "ωB97M-V_limited_at_300_°C_by": "the reactants' meeting, so this is only a ceiling, and the need to line up can make the real rate far lower"}, "run_times": ["search over shapes, conformers and spins, with the learned potential OrbMol-v2, 3 runs (5 to 20 atoms): 21 to 68 s each on 4 vCPUs (AMD EPYC, Intel Xeon).", "ωB97X-D3(BJ) relaxations and vibrations, and single points in four functionals, in PySCF, 3 runs (5 to 20 atoms): 581 to 1,232 s each on 8 vCPUs (AMD EPYC).", "search over shapes, conformers and spins, with the learned potential OrbMol-v2 (28 atoms): 123 s on 16 vCPUs (AMD EPYC).", "ωB97X-D3(BJ) relaxations and vibrations, and single points in four functionals, in PySCF (28 atoms): 1,302 s on 16 vCPUs (AMD EPYC).", "search for a reaction's path, with the learned potential OrbMol-v2 (33 atoms): 1,405 s on 16 vCPUs (AMD EPYC).", "ωB97X-D3(BJ) single points along a path, in PySCF, 2 runs (33 atoms): 1,770 to 1,776 s each on 32 vCPUs (AMD EPYC).", "ωB97X-D3(BJ) relaxation of a complex, its vibrations, and single points in four functionals, in PySCF, 2 runs (33 atoms): 8,724 to 12,613 s each on 32 vCPUs (AMD EPYC)."]}